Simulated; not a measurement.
{"series": "Pairs of Mg on a site of Zr with a defect on a site of Zr in monoclinic ZrO2, at the charge 0", "what_changes": "the partner", "about": "These values are gathered from the members' own records, and the series may have further members that aren't given here. A pair of members is compared in the methods that have both. The methods disagree on it if two put it in opposite orders, each by more than any stated margin, and it's otherwise too close to tell if one is within that margin. Signs are counted likewise. A percentage is null where the mean size is within the margin. Agreement between methods doesn't show that they're right.", "quantities": [{"quantity": "the relaxation volume, in Å³", "methods_and_checks": ["Plane-wave PAW DFT, from supercells' stresses, with each method on its own lattice. Against measurements, and as a share of their mean size, HSE06 missed the volumes of 12 dopants in Si, Ge, GaAs and diamond by 20% on average, the pressure shifts of 16 levels in Si, Ge, GaAs and InP by 19%, and the traceless dipoles of 6 defects in Si and diamond by 26%, with every clear sign right. Most of those levels' shifts are largely the band's own. No other host was checked, and so no oxide or nitride."], "members": [{"member": "Ti on a site of Zr", "HSE06": -5.6, "DD-r²SCAN": -4.8, "r²SCAN": -4.9}, {"member": "Y on a site of Zr", "HSE06": 5.6, "DD-r²SCAN": 7.4, "r²SCAN": 6.8}], "agreement": {"margin": 0.7, "all methods": {"on_each_member's_sign": {"agree": 2, "disagree": 0}, "on_each_pair's_order": {"agree": 1, "disagree": 0}}, "DD-r²SCAN against HSE06": {"on_each_member's_sign": {"agree": 2, "disagree": 0}, "on_each_pair's_order": {"agree": 1, "disagree": 0}, "mean_difference": 1.3, "mean_absolute_difference_as_percent_of_the_mean_size": 23.2, "mean_absolute_difference_in_changes_between_members_as_percent_of_their_mean_size": 8.9}, "r²SCAN against HSE06": {"on_each_member's_sign": {"agree": 2, "disagree": 0}, "on_each_pair's_order": {"agree": 1, "disagree": 0}, "mean_difference": 0.95, "mean_absolute_difference_as_percent_of_the_mean_size": 17.0, "mean_absolute_difference_in_changes_between_members_as_percent_of_their_mean_size": 4.5}}}]}